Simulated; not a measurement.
{"material": "P6₃/mmc Nb₄AlC₃(0001) on Fm-3m RbF(100)", "family": "metals on semiconductors and insulators", "design": {"substrate": "RbF", "film": "Nb4AlC3", "fit": 1}, "method": "One abrupt interface between two stoichiometric slabs in vacuum, at 0 K, with the film strained to the substrate. Indices are on the axes of each space group's standard setting. Each crystal was relaxed beforehand in r²SCAN+rVV10 in VASP. The learned potential PET-MAD ranked its faces and endings, and with D3 chose the arrangement, and but for magnetic metals and some other magnets set the film's thinning and inner displacements and each slab's far face, which DFT holds as they are. r²SCAN+rVV10 in our DFT code (PAW, 480 eV, dipole correction) relaxed up to 6 Å on each side of the interface, and the same atoms of each slab alone, for up to three pairs of endings. The values are those of the pair with the highest work of separation less the cost of its two cuts, which is the potential's less what the bare slabs gain in DFT. Band edges are those of the unstrained bulk crystals in HSE06, plus any spin–orbit shift from r²SCAN in VASP, lined up by the atoms' potentials in each slab's middle, and followed to the interface along any field there.", "check_against_measurements": {"summary": "The barriers were compared with published measurements on 249 pairs, whatever face was measured and with a pair's two barriers related by its measured gap, and were 0.45 eV off for electrons and 0.53 for holes (root mean square), with the largest misses on wide gaps. Their differences between two substrates under one metal beat predicting none, though for electrons only narrowly without the gaps of over 5 eV, but those between two metals on one substrate didn't: they were 0.44 eV off against 0.38, though 70% of those measured at 0.2 eV or more had the right sign. The works were compared with those of 62 pairs, mostly from liquid drops on ceramics or glass and then raised by 28% (the median by which the solid metals' calculated surface energies exceed their liquids' measured surface tensions), and were 0.76 J/m² too high on average, most of all on nitrides, SiC and diamond, and their differences were worse than predicting none (1.04 against 0.54 J/m²). The dipole is unchecked. Where two metals' barriers were calculated to differ by 0.65 eV or more, the measured difference was typically a third of that, so a ranking of metals is the calculation's, and may not hold in real contacts. The 25 electron barriers that were calculated at 0.6 eV or less, with 1.5 eV or more for holes, were 0.5 eV too low on average. About a fifth of the library was added after this comparison: most of its magnets, ordered alloys and semimetals, every crystal of over 24 atoms, and those with Pr, Nd or a noble gas. Eleven electron barriers with those metals, seven of them Cr's, were then 0.77 eV off, or 0.43 without Cr on BN, which was 2.2 eV too low. Three more were stopped unfinished.", "properties": {"electron barrier": {"bar": "missed, with an error in a change of substrate of 0.63 eV, against a bar of 0.40 and 1.31 for predicting no change", "least_change_taken_as_resolved": "0.65 eV"}, "hole barrier": {"bar": "missed, with an error in a change of substrate of 0.80 eV, against a bar of 0.40 and 1.71 for predicting no change", "least_change_taken_as_resolved": "0.8 eV"}}, "failed": {"a barrier's change between two metals on one substrate": "an error of 0.44 eV, against a bar of 0.40 and 0.38 for predicting no change", "work of separation": "an error in a change of 1.04 J/m², against a bar of 0.45 and 0.54 for predicting no change"}}, "known_limit": "Against measurements of liquid metals on crystals with a gap, this method's works of separation did worse than predicting no change. They are those of ideal, clean faces, and can be many times the measured ones, above all on diamond, SiC and nitrides. Our DFT code often warns that a k-mesh, which is shifted off Γ, lacks the crystal's symmetry. For 107 bulk crystals with that warning, the HSE06 gaps were within 0.1 eV of VASP's. Its effect on the slabs is untested.", "warnings": ["Nothing tests how far the two crystals would react in time, or whether this interface could be grown. Other faces, endings or oxygen contents can give very different values."], "caution": "Some of these results are doubtful; see the notes after them.", "substrate": {"formula": "RbF", "space_group": "Fm-3m", "lattice_lengths_A": [5.588, 5.588, 5.588], "face": "(100)", "cells_in_the_ending": 1, "outer_planes_before_relaxing": "RbF, RbF at 2.8 Å", "on_the_relaxed_bare_face": "each element's outermost atom lies at a depth of 0.0 Å for Rb and 0.1 Å for F", "hse06_gap_eV": 7.74, "r2scan_rvv10_gap_without_spin_orbit_coupling_eV": 6.35, "spin_orbit_coupling_included": true, "bare_ionisation_energy_eV": 7.3, "bare_electron_affinity_eV": -0.44}, "film": {"formula": "Nb4AlC3", "space_group": "P6_3/mmc", "lattice_lengths_A": [3.135, 3.135, 24.262], "face": "(0001)", "cells_in_the_ending": 1, "outer_planes_before_relaxing": "Al, Nb at 2.3 Å", "on_the_relaxed_bare_face": "each element's outermost atom lies at a depth of 0.0 Å for Al, 2.2 Å for Nb and 3.4 Å for C", "note": "The lattice lengths are the unstrained crystal's, and the bare levels the strained film's.", "bare_work_function_eV": 4.31}, "fit": "9 cells of Nb₄AlC₃(0001) on 5 of RbF(100), with [1-100] along [001], in 78.1 Å² and 142 atoms; the film is strained by +2.9% and −1.0% in the plane and −0.6% along its normal", "values": {"electron_barrier_eV": 1.09, "hole_barrier_eV": 6.65, "work_of_separation_J_per_m2": 0.59, "shortest_distance_across_A": 1.77, "interface_dipole_eV": 3.66}, "standard_errors": {}, "definitions": {"electron_barrier_eV": "The substrate's conduction edge less the Fermi level.", "hole_barrier_eV": "The Fermi level less the substrate's valence edge.", "work_of_separation_J_per_m2": "The energy to part the interface into two relaxed slabs, with the film still strained.", "shortest_distance_across_A": "The shortest distance between an atom of the substrate and one of the film.", "interface_dipole_eV": "How far joining raises the film's levels against the substrate's, from where a common vacuum level puts them."}, "search": ["the learned potential PET-MAD, with D3's dispersion, relaxed 32 placings of 2 pairs of endings, and has a work of separation of 0.60 J/m² for this one", "RbF ends, before relaxing and in one cell of its face, in RbF, RbF at 2.8 Å", "Nb₄AlC₃ ends, before relaxing and in one cell of its face, in Al, Nb at 2.3 Å"], "other_endings": ["in the same DFT with Nb₄AlC₃ ending in Nb, C at 1.2 Å, Nb at 2.5 Å, which ranks 0.07 J/m² behind: electron barrier 1.81 eV, hole barrier 5.93 eV, dipole +3.19 eV and work of separation 0.47 J/m², with a bare work function of 4.56 eV for Nb₄AlC₃ and Nb–F nearest across (its joined cell's furthest atom, of F, moved 1.51 Å; less sure, for a rearranged joined cell)"], "bonding": "shortest distance across 1.77 Å (Al–F, the film's atom first); contacts within 1.17 times their covalent radii and 0.7 Å of both atoms' shortest: Al–F 2.6 per nm² at 1.77–1.78 Å, Al–Rb 9.0 per nm² at 3.53–3.98 Å", "structure": {"cell_A": [[3.951, 3.951, 0.0], [-11.854, 7.903, 0.0], [0.0, 0.0, 43.2]], "symbols": "Rb F Rb F Rb F Rb F Rb F Rb F Rb F Rb F Rb F Rb F Rb F Rb F Rb F Rb F Rb F Rb F Rb F Rb F Rb F Rb F Rb F Rb F Rb F Rb F Rb F Rb F Rb F Rb F Rb F Rb F Rb F Rb F Rb F Rb F Rb F Nb C Nb C Nb C Nb Al Nb C Nb C Nb C Nb Al Nb C Nb C Nb C Nb Al Nb C Nb C Nb C Nb Al Nb C Nb C Nb C Nb Al Nb C Nb C Nb C Nb Al Nb C Nb C Nb C Nb Al Nb C Nb C Nb C Nb Al Nb C Nb C Nb C Nb Al", "substrate_atoms": 70, "positions_from_the_learned_potential_A": [[-7.9, 7.9, 6.6], [-5.93, 9.88, 6.65], [-5.92, 9.89, 9.41], [0.0, 0.0, 9.38], [-7.9, 7.9, 12.2], [-5.93, 9.88, 12.2], [-5.93, 9.88, 15.0], [-3.95, 7.9, 15.0], [-7.9, 7.9, 17.79], [-5.93, 9.88, 17.79], [-5.95, 9.91, 20.54], [-7.84, 7.84, 20.67], [-7.94, 8.02, 23.46], [-5.84, 9.85, 23.21], [-3.95, 3.95, 6.6], [-1.98, 5.93, 6.65], [-1.97, 5.94, 9.41], [-3.95, 7.91, 9.38], [-3.95, 3.95, 12.2], [-1.98, 5.93, 12.2], [-1.98, 5.93, 15.0], [-0.0, 3.95, 15.0], [-3.95, 3.95, 17.79], [-1.98, 5.93, 17.79], [-1.98, 5.93, 20.56], [-3.96, 3.96, 20.79], [-3.96, 4.01, 23.56], [-1.95, 5.96, 23.25], [-3.95, 7.9, 6.6], [-5.93, 5.93, 6.65], [-5.92, 5.94, 9.41], [-7.9, 7.91, 9.38], [-3.95, 7.9, 12.2], [-5.93, 5.93, 12.2], [-5.93, 5.93, 15.0], [-3.95, 3.95, 15.0], [-3.95, 7.9, 17.79], [-5.93, 5.93, 17.79], [-5.94, 5.91, 20.49], [-3.97, 7.88, 20.77], [-4.0, 7.93, 23.61], [-6.22, 5.88, 24.96], [0.0, 0.0, 6.6], [-9.88, 9.88, 6.65], [-9.87, 9.89, 9.41], [0.0, 3.96, 9.38], [0.0, 0.0, 12.2], [-9.88, 9.88, 12.2], [1.98, 1.98, 15.0], [-7.9, 7.9, 15.0], [0.0, 0.0, 17.79], [1.98, 1.98, 17.79], [-9.85, 9.86, 20.54], [-0.06, 0.07, 20.66], [-11.72, 7.85, 23.46], [1.97, 2.05, 23.21], [0.0, 3.95, 6.6], [-1.98, 1.98, 6.65], [-1.97, 1.98, 9.41], [-3.95, 3.96, 9.38], [-0.0, 3.95, 12.2], [-1.98, 1.98, 12.2], [-1.98, 1.98, 15.0], [3.95, 3.95, 15.0], [-0.0, 3.95, 17.79], [-1.98, 1.98, 17.79], [-1.99, 1.98, 20.49], [-0.02, 3.94, 20.76], [0.05, 3.91, 23.6], [-1.93, 1.58, 24.97], [-10.31, 8.46, 36.6], [1.11, 2.32, 35.5], [-8.98, 9.79, 34.14], [-10.29, 8.49, 32.85], [1.14, 2.36, 31.51], [-8.96, 9.83, 30.23], [-10.27, 8.5, 29.1], [1.23, 2.31, 26.9], [-0.65, 2.76, 36.6], [-1.08, 4.52, 35.5], [0.68, 4.09, 34.14], [-0.63, 2.78, 32.85], [-1.04, 4.55, 31.51], [0.7, 4.11, 30.2], [-0.61, 2.8, 29.03], [-1.1, 4.62, 26.92], [2.42, 3.63, 36.6], [-1.96, 1.45, 35.5], [-0.2, 1.01, 34.14], [2.44, 3.66, 32.85], [-1.94, 1.47, 31.5], [-0.19, 1.04, 30.21], [2.47, 3.68, 29.03], [-1.91, 1.56, 26.75], [-2.85, 4.95, 36.6], [-3.28, 6.71, 35.5], [-1.52, 6.28, 34.14], [-2.82, 4.97, 32.85], [-3.26, 6.75, 31.51], [-1.49, 6.32, 30.22], [-2.8, 5.0, 29.1], [-3.17, 6.7, 26.91], [0.22, 5.83, 36.6], [-4.16, 3.64, 35.5], [-2.4, 3.21, 34.14], [0.25, 5.85, 32.85], [-4.13, 3.67, 31.51], [-2.36, 3.23, 30.22], [0.28, 5.87, 29.05], [-4.13, 3.66, 26.95], [-5.04, 7.15, 36.6], [-5.48, 8.91, 35.5], [-3.72, 8.48, 34.14], [-5.02, 7.17, 32.85], [-5.44, 8.94, 31.5], [-3.69, 8.5, 30.2], [-5.0, 7.19, 29.03], [-5.5, 9.03, 26.9], [-5.92, 4.07, 36.6], [-6.35, 5.84, 35.5], [-4.59, 5.4, 34.14], [-5.9, 4.1, 32.85], [-6.33, 5.87, 31.51], [-4.57, 5.44, 30.22], [-5.88, 4.13, 29.05], [-6.24, 5.9, 26.74], [-7.24, 9.34, 36.6], [-7.67, 11.11, 35.5], [-9.86, 6.72, 34.14], [-7.22, 9.36, 32.85], [-7.65, 11.14, 31.52], [-9.83, 6.74, 30.23], [-7.2, 9.39, 29.1], [-7.62, 11.07, 26.91], [-8.12, 6.27, 36.6], [-8.55, 8.03, 35.5], [-6.79, 7.6, 34.14], [-8.09, 6.29, 32.85], [-8.52, 8.05, 31.52], [-6.76, 7.61, 30.21], [-8.07, 6.32, 29.03], [-8.58, 8.09, 26.91]], "relaxed_positions_A": [[-7.9, 7.9, 6.6], [-5.93, 9.88, 6.65], [-5.92, 9.89, 9.41], [0.0, 0.0, 9.38], [-7.9, 7.9, 12.2], [-5.93, 9.88, 12.2], [-5.93, 9.88, 15.0], [-3.95, 7.9, 15.0], [-7.9, 7.9, 17.79], [-5.93, 9.88, 17.79], [-5.95, 9.92, 20.52], [-7.84, 7.86, 20.58], [-8.0, 8.08, 23.53], [-5.81, 9.83, 23.08], [-3.95, 3.95, 6.6], [-1.98, 5.93, 6.65], [-1.97, 5.94, 9.41], [-3.95, 7.91, 9.38], [-3.95, 3.95, 12.2], [-1.98, 5.93, 12.2], [-1.98, 5.93, 15.0], [0.0, 3.95, 15.0], [-3.95, 3.95, 17.79], [-1.98, 5.93, 17.79], [-1.97, 5.94, 20.53], [-3.95, 3.97, 20.66], [-3.98, 4.05, 23.54], [-1.96, 5.99, 23.11], [-3.95, 7.9, 6.6], [-5.93, 5.93, 6.65], [-5.92, 5.94, 9.41], [-7.9, 7.91, 9.38], [-3.95, 7.9, 12.2], [-5.93, 5.93, 12.2], [-5.93, 5.93, 15.0], [-3.95, 3.95, 15.0], [-3.95, 7.9, 17.79], [-5.93, 5.93, 17.79], [-5.93, 5.94, 20.53], [-3.95, 7.91, 20.65], [-3.96, 7.98, 23.67], [-6.31, 5.92, 25.16], [0.0, 0.0, 6.6], [-9.88, 9.88, 6.65], [-9.87, 9.89, 9.41], [0.0, 3.96, 9.38], [0.0, 0.0, 12.2], [-9.88, 9.88, 12.2], [1.98, 1.98, 15.0], [-7.9, 7.9, 15.0], [0.0, 0.0, 17.79], [1.98, 1.98, 17.79], [-9.84, 9.87, 20.52], [-0.05, 0.08, 20.58], [-11.69, 7.81, 23.55], [1.91, 2.1, 23.09], [0.0, 3.95, 6.6], [-1.98, 1.98, 6.65], [-1.97, 1.98, 9.41], [-3.95, 3.96, 9.38], [0.0, 3.95, 12.2], [-1.98, 1.98, 12.2], [-1.98, 1.98, 15.0], [3.95, 3.95, 15.0], [0.0, 3.95, 17.79], [-1.98, 1.98, 17.79], [-1.97, 1.98, 20.54], [-0.0, 3.97, 20.65], [0.08, 3.97, 23.66], [-1.86, 1.44, 25.17], [-10.31, 8.45, 36.75], [1.11, 2.31, 35.65], [-8.98, 9.78, 34.29], [-10.29, 8.47, 33.0], [1.14, 2.34, 31.67], [-8.98, 9.79, 30.4], [-10.29, 8.46, 29.23], [1.46, 2.28, 26.98], [-0.65, 2.74, 36.75], [-1.08, 4.5, 35.65], [0.68, 4.07, 34.29], [-0.63, 2.76, 33.0], [-1.05, 4.52, 31.67], [0.7, 4.08, 30.37], [-0.6, 2.78, 29.14], [-1.17, 4.64, 27.01], [2.42, 3.62, 36.75], [-1.96, 1.43, 35.65], [-0.2, 1.0, 34.29], [2.45, 3.64, 33.0], [-1.93, 1.46, 31.66], [-0.19, 1.03, 30.38], [2.47, 3.66, 29.19], [-1.92, 1.49, 26.94], [-2.85, 4.93, 36.75], [-3.28, 6.7, 35.65], [-1.52, 6.26, 34.29], [-2.82, 4.96, 33.0], [-3.26, 6.73, 31.67], [-1.49, 6.3, 30.39], [-2.8, 4.98, 29.24], [-3.12, 6.65, 27.01], [0.23, 5.81, 36.75], [-4.16, 3.62, 35.65], [-2.4, 3.19, 34.29], [0.25, 5.83, 33.0], [-4.13, 3.64, 31.68], [-2.35, 3.2, 30.38], [0.28, 5.86, 29.19], [-4.15, 3.61, 27.04], [-5.04, 7.13, 36.75], [-5.47, 8.89, 35.65], [-3.71, 8.46, 34.29], [-5.02, 7.15, 33.0], [-5.44, 8.91, 31.67], [-3.7, 8.48, 30.37], [-5.0, 7.18, 29.14], [-5.49, 9.25, 26.98], [-5.92, 4.06, 36.75], [-6.35, 5.82, 35.65], [-4.59, 5.39, 34.29], [-5.9, 4.08, 33.0], [-6.32, 5.85, 31.66], [-4.58, 5.43, 30.38], [-5.87, 4.1, 29.19], [-6.29, 5.87, 26.93], [-7.24, 9.32, 36.75], [-7.67, 11.09, 35.65], [-9.86, 6.7, 34.29], [-7.21, 9.35, 33.0], [-7.65, 11.11, 31.68], [-9.84, 6.71, 30.4], [-7.22, 9.35, 29.23], [-7.67, 10.87, 26.99], [-8.11, 6.25, 36.75], [-8.55, 8.01, 35.65], [-6.79, 7.58, 34.29], [-8.09, 6.27, 33.0], [-8.53, 8.03, 31.68], [-6.75, 7.59, 30.38], [-8.07, 6.3, 29.19], [-8.76, 8.02, 26.99]], "largest_force_eV_per_A": 0.042}, "notes_on_the_results": {"warnings": ["The joined cell has rearranged, moving an atom of F in RbF by 1.9 Å, and another search could end elsewhere."]}, "run_times": ["structure search with the learned potential PET-MAD and D3 (142 atoms): 190 s on 16 vCPUs (AMD EPYC).", "r²SCAN+rVV10 potentials and edges of a bulk crystal in our DFT code (2 atoms): 7 s on 16 vCPUs (AMD EPYC).", "HSE06 band edges of a bulk crystal in our DFT code (2 atoms): 4 s on 16 vCPUs (AMD EPYC).", "r²SCAN+rVV10 relaxation of a slab in our DFT code, 2 runs (142 atoms): 1,204 to 1,690 s each on 16 vCPUs (AMD EPYC).", "r²SCAN+rVV10 single point of a slab in our DFT code, 5 runs (70 to 142 atoms): 37 to 206 s each on 16 vCPUs (AMD EPYC).", "r²SCAN+rVV10 relaxation of a slab in our DFT code, 3 runs (70 to 72 atoms): 29 to 132 s each on 16 vCPUs (AMD EPYC, Intel Xeon)."]}